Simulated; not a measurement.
{"series": "The size of Co on a site of Ga in crystals with a gap, at the charge -1", "what_changes": "the host", "about": "These values are gathered from the members' own records, and the series may have further members that aren't given here. A pair of members is compared in the methods that have both. The methods disagree on it if two put it in opposite orders, each by more than any stated margin, and it's otherwise too close to tell if one is within that margin. Signs are counted likewise. A percentage is null where the mean size is within the margin. Agreement between methods doesn't show that they're right.", "quantities": [{"quantity": "the relaxation volume with the Fermi level tied to the valence band's edge, in Å³", "methods_and_checks": ["Plane-wave PAW DFT, from supercells' stresses, with each method on its own lattice. Against measurements, and as a share of their mean size, HSE06 missed the volumes of 12 dopants in Si, Ge, GaAs and diamond by 20% on average, the pressure shifts of 16 levels in Si, Ge, GaAs and InP by 19%, and the traceless dipoles of 6 defects in Si and diamond by 26%, with every clear sign right. Most of those levels' shifts are largely the band's own. No other host was checked, and so no oxide or nitride."], "members": [{"member": "In0.5Ga0.5As ordered in (001) planes", "HSE06": -2.6, "DD-r²SCAN": -3.8, "r²SCAN": -5.6}, {"member": "crystalline InGaZnO4 with Ga and Zn ordered", "HSE06": 2.0, "DD-r²SCAN": 2.2, "r²SCAN": 1.3}, {"member": "wurtzite GaN", "HSE06": 2.1, "DD-r²SCAN": 2.1, "r²SCAN": 1.4}, {"member": "zinc-blende GaAs", "HSE06": -2.2, "DD-r²SCAN": -3.2, "r²SCAN": -4.7}, {"member": "zinc-blende GaP", "HSE06": -2.5, "DD-r²SCAN": -3.2, "r²SCAN": -5.3}, {"member": "zinc-blende GaSb", "HSE06": -3.9, "DD-r²SCAN": -6.0, "r²SCAN": -7.9}, {"member": "β-Ga2O3", "HSE06": 3.9, "DD-r²SCAN": 4.0, "r²SCAN": 3.7}], "agreement": {"margin": 0.7, "all methods": {"on_each_member's_sign": {"agree": 7, "disagree": 0}, "on_each_pair's_order": {"agree": 17, "disagree": 0, "too_close_to_tell": 4}}, "DD-r²SCAN against HSE06": {"on_each_member's_sign": {"agree": 7, "disagree": 0}, "on_each_pair's_order": {"agree": 17, "disagree": 0, "too_close_to_tell": 4}, "mean_difference": -0.671, "mean_absolute_difference_as_percent_of_the_mean_size": 27.6, "mean_absolute_difference_in_changes_between_members_as_percent_of_their_mean_size": 28.2}, "r²SCAN against HSE06": {"on_each_member's_sign": {"agree": 7, "disagree": 0}, "on_each_pair's_order": {"agree": 17, "disagree": 0, "too_close_to_tell": 4}, "mean_difference": -1.99, "mean_absolute_difference_as_percent_of_the_mean_size": 72.4, "mean_absolute_difference_in_changes_between_members_as_percent_of_their_mean_size": 48.5}}}]}